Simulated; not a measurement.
{"property": "segregation of a dopant, solute or vacancy to a planar fault", "host": "Ir", "host_structure": "fcc", "fault": "top of the slip by 1/6[1 1 -2] on (1 1 1)", "guest": "Te on a site of Ir", "series": ["Guests on sites of Ir at the top of the slip by 1/6[1 1 -2] on (1 1 1) in fcc Ir"], "definition": "A segregation energy is that of the cell with the guest at a site, less that with it at the reference, 10.0 Å from the fault's middle. A negative one means that the fault binds the guest. The crystal has slipped by 0.58 of the vector, where its energy is highest, so a negative one lowers the barrier to slip.", "method": "r²SCAN, with plane waves and PAW, in a fixed periodic cell of 120 sites, in which the faults lie 22 Å apart and the guest 9.4 Å from its images. The learned potential PET-MAD, which knows no charge, relaxed 15 starts, with the guest or its neighbours pushed off each site. r²SCAN relaxed every atom, from each ideal site, keeping each start's symmetry, with each atomic plane's centre held sideways. The plane waves faded out smoothly about a cutoff of 570 eV, with Gaussian smearing of 0.2 eV, and energies are taken to zero width. It was relaxed on 4×4×1 k-points, and its energy is on 7×7×2. The DFT code's search for lower electronic states ran on each final structure, on the coarser mesh, and included magnetic ones. PBEsol and RPBE repeated the main sites as single points on r²SCAN's structures, at 330 and 330 eV. The structures were scaled by 0.996 for PBEsol and 1.011 for RPBE, which brings the pure host to that functional's own volume. There is no spin–orbit coupling, and no vibration or temperature. Neighbours are listed out to 3.32 Å, or to 1.22 times the nearest one's distance if that is more.", "known_errors": "These segregation energies haven't been checked against measurements. Wider or longer cells, or denser k-meshes, moved the energies of ten substitutional solutes in nonmagnetic elemental metals by 0.005 eV (5%) on average, and at most by 0.02. Larger cells weren't tried in compounds. A search with three times the starts and no symmetry changed one of 13 cases drawn at random, none of them an interstitial, by over 0.01 eV. That was Ni in TiN, by 0.06, which can leave its site in several directions. A metal's expansion is an estimate, corrected by the finer mesh's stress and a guessed stiffness, and can differ by 0.05 Å from its relaxed structure's.", "segregation_energy_on_the_site_nearest_the_fault's_middle_eV": {"r2SCAN": -0.518, "PBEsol": -0.527, "RPBE": -0.499}, "agreement": "The methods agree on the sign. They span 0.028, or 5% of their mean size.", "sites": [{"height_ang": -1.16, "segregation_energy_eV": {"r2SCAN": -0.518, "PBEsol": -0.527, "RPBE": -0.499}, "r2SCAN": {"without_the_guest": {"neighbours_ang": "2 Ir at 2.695, 3 Ir at 2.707, 6 Ir at 2.719, 1 Ir at 3.220", "bader_charge_e": -0.02}, "neighbours_ang": "2 Ir at 2.702, 2 Ir at 2.744, 1 Ir at 2.762, 1 Ir at 2.767, 1 Ir at 2.779, 2 Ir at 2.787, 1 Ir at 2.792, 1 Ir at 2.827, 1 Ir at 3.213", "move_off_the_site_ang": 0.06, "bader_charge_e": 0.7, "segregation_on_the_coarser_mesh_eV": -0.506}}, {"height_ang": -3.37, "segregation_energy_eV": {"r2SCAN": -0.185, "PBEsol": -0.179, "RPBE": -0.173}, "r2SCAN": {"without_the_guest": {"neighbours_ang": "3 Ir at 2.707, 9 Ir at 2.718", "bader_charge_e": 0.02}, "neighbours_ang": "2 Ir at 2.726, 1 Ir at 2.743, 2 Ir at 2.748, 2 Ir at 2.757, 2 Ir at 2.768, 2 Ir at 2.811, 1 Ir at 2.820", "move_off_the_site_ang": 0.06, "bader_charge_e": 0.75, "segregation_on_the_coarser_mesh_eV": -0.162}}, {"height_ang": -5.58, "segregation_energy_eV": {"r2SCAN": 0.066}, "r2SCAN": {"without_the_guest": {"neighbours_ang": "12 Ir at 2.718", "bader_charge_e": 0.0}, "neighbours_ang": "4 Ir at 2.753, 2 Ir at 2.760, 6 Ir at 2.770", "move_off_the_site_ang": 0.01, "bader_charge_e": 0.72, "segregation_on_the_coarser_mesh_eV": 0.075}}, {"height_ang": -7.8, "segregation_energy_eV": {"r2SCAN": 0.0}, "r2SCAN": {"without_the_guest": {"neighbours_ang": "12 Ir at 2.719", "bader_charge_e": 0.0}, "neighbours_ang": "6 Ir at 2.756, 3 Ir at 2.770, 3 Ir at 2.775", "move_off_the_site_ang": 0.0, "bader_charge_e": 0.72, "segregation_on_the_coarser_mesh_eV": 0.011}}, {"height_ang": -10.02, "role": "the reference", "stands_at_eV": 0.0, "r2SCAN": {"without_the_guest": {"neighbours_ang": "12 Ir at 2.719", "bader_charge_e": 0.0}, "neighbours_ang": "6 Ir at 2.756, 6 Ir at 2.772", "move_off_the_site_ang": 0.0, "bader_charge_e": 0.72}}], "change_in_the_fault's_energy_for_each_percent_of_those_sites_mJ_per_m2": {"about": "It's an estimate for dilute guests spread at random, with no segregation. One part sums the energies on the 6 atomic planes of Ir nearest the fault, and is uncertain by about 0.8, from the reference alone. The other is from the fault's own stress, as each per cent changes the lattice by +0.137%, taken as alike along all axes.", "r2SCAN": -32.0, "its_parts": {"from_the_sites": -31.9, "from_the_lattice": -0.1}}, "relaxation_volume_at_the_reference_from_the_cell's_pressure_r2SCAN_ang3": 5.8, "clean_fault_r2SCAN": {"energy_mJ_per_m2": 730, "expansion_along_the_normal_ang": 0.07, "volume_for_each_site_ang3": 14.26}, "perfect_crystal_r2SCAN": {"space_group": "Fm-3m (225)", "unstrained_cell_to_which_the_indices_refer": {"a_ang": 3.845, "b_ang": 3.845, "c_ang": 3.845, "alpha": 90.0, "beta": 90.0, "gamma": 90.0}, "bulk_modulus_at_fixed_shape_and_sites_GPa": 377}, "structures_r2SCAN": {"about": "The atoms are those nearest the guest, in Å from it, with z along the fault's normal.", "cell_ang": [[8.157, -4.709, 0.0], [0.0, 9.419, 0.0], [-0.571, 1.24, 22.269]], "at_a_height_of_-1.16_ang": ["Te 0.000 0.000 0.000", "Ir -0.595 1.270 2.308", "Ir 0.800 -1.149 2.312", "Ir 2.743 -0.001 -0.059", "Ir 1.367 2.380 -0.060", "Ir -1.386 -2.388 -0.065", "Ir -2.766 0.000 -0.067", "Ir 1.364 -2.421 -0.062", "Ir -1.420 2.396 -0.065", "Ir 1.362 -0.801 -2.297", "Ir -0.016 1.587 -2.297", "Ir -1.398 -0.803 -2.322", "Ir -1.964 -1.131 2.278", "Ir 2.136 1.235 2.285", "Ir 2.699 1.560 -2.268", "Ir -0.012 -3.138 -2.268", "Ir -2.726 1.562 -2.269", "Ir -0.583 -3.473 2.269", "Ir -3.302 1.238 2.270", "Ir 3.495 -1.118 2.273", "Ir 0.777 3.592 2.272", "Ir -0.588 -0.337 4.478", "Ir 2.135 -3.479 2.275", "Ir -1.948 3.592 2.275", "Ir 4.054 -2.358 -0.062", "Ir -0.016 4.693 -0.062", "Ir 4.071 2.352 -0.066", "Ir 4.070 -0.792 -2.279", "Ir 2.711 -3.147 -2.278", "Ir -1.371 3.926 -2.278"], "at_the_reference": ["Te 0.000 0.000 0.000", "Ir -1.377 -2.385 0.001", "Ir -2.755 0.001 0.001", "Ir 1.377 2.387 0.000", "Ir 2.756 0.000 0.001", "Ir 1.379 -2.386 0.002", "Ir -1.378 2.388 -0.001", "Ir 1.381 -0.795 -2.266", "Ir -1.381 -0.797 -2.265", "Ir -1.380 0.797 2.267", "Ir 0.000 -1.596 2.267", "Ir 0.000 1.598 -2.266", "Ir 1.384 0.800 2.267", "Ir 0.001 -3.134 -2.223", "Ir -2.715 1.568 -2.223", "Ir 2.716 1.568 -2.223", "Ir -2.716 -1.566 2.224", "Ir 2.716 -1.567 2.224", "Ir -0.001 3.136 2.223", "Ir -4.078 -2.354 0.001", "Ir 0.000 -4.709 0.000", "Ir -4.078 2.356 0.000", "Ir -2.724 -3.142 -2.229", "Ir 4.084 -0.787 -2.229", "Ir 1.361 -3.930 2.229", "Ir 2.725 -3.143 -2.229", "Ir -4.084 0.789 2.229", "Ir 2.724 3.144 2.229", "Ir -1.360 3.932 -2.229", "Ir -2.725 3.144 2.229"]}, "run_times": ["r²SCAN relaxation of the perfect crystal, in the DFT code (1 atoms): 14 s on 8 vCPUs (AMD EPYC).", "r²SCAN single points of the perfect crystal, in the DFT code (10 atoms): 239 s on 8 vCPUs (AMD EPYC).", "r²SCAN relaxations and single points along a slip, in the DFT code, 2 runs (10 atoms): 245 to 1,993 s each on 16 vCPUs (AMD EPYC).", "a search of a guest's sites and forms on the learned potential PET-MAD (120 atoms): 42 s on 16 vCPUs (Intel Xeon).", "r²SCAN runs of the wide cell without a guest, in the DFT code, 2 runs (120 atoms): 531 to 1,418 s each on 16 vCPUs (AMD EPYC, Intel Xeon).", "r²SCAN relaxation and single point of a guest at one site, in the DFT code, 5 runs (120 atoms): 1,214 to 1,542 s each on 32 vCPUs (AMD EPYC, Intel Xeon).", "PBEsol search for the perfect crystal's volume, in the DFT code (1 atoms): 5 s on 8 vCPUs (AMD EPYC).", "PBEsol single points on r²SCAN's structures, in the DFT code, 3 runs (120 atoms): 991 to 1,815 s each on 16 vCPUs (AMD EPYC 9755, Intel Xeon).", "RPBE search for the perfect crystal's volume, in the DFT code (1 atoms): 4 s on 8 vCPUs (AMD EPYC).", "RPBE single points on r²SCAN's structures, in the DFT code, 3 runs (120 atoms): 1,225 to 1,720 s each on 16 vCPUs (AMD EPYC 9755, Intel Xeon)."]}